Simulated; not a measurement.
{"material": "R3m MoS₂(0001) on R-3c Ga₂O₃(0001)", "family": "junctions of semiconductors and insulators", "design": {"substrate": "Ga2O3 R-3c", "film": "MoS2 R3m", "fit": 1}, "method": "One abrupt interface between two stoichiometric slabs in vacuum, at 0 K, with the film strained to the substrate. Indices are on the axes of each space group's standard setting. Each crystal was relaxed beforehand in r²SCAN+rVV10 in VASP. The learned potential PET-MAD ranked its faces and endings, and with D3 chose the arrangement, and but for magnetic metals and some other magnets set the film's thinning and inner displacements and each slab's far face, which DFT holds as they are. r²SCAN+rVV10 in our DFT code (PAW, 480 eV, dipole correction) relaxed up to 6 Å on each side of the interface, and the same atoms of each slab alone, for up to three pairs of endings. The values are those of the pair with the highest work of separation less the cost of its two cuts, which is the potential's less what the bare slabs gain in DFT. Band edges are those of the unstrained bulk crystals in HSE06, plus any spin–orbit shift from r²SCAN in VASP, lined up by the atoms' potentials in each slab's middle, and followed to the interface along any field there.", "check_against_measurements": {"summary": "The valence offsets were compared with published measurements on 103 pairs, whatever face was measured, and the conduction offsets on 40, many of them derived from measured gaps. They were 0.91 and 0.93 eV off (root mean square). Half of the valence offsets were within 0.38 eV, but 19 missed by over 1 eV, and the worst by 3.9 eV. Sorted afterwards, those with a face that is said to be made neutral by a partly filled plane, or with a warning of a field, did no better than predicting no change, and those with a gap of over 6 eV were about 1.2 eV off. The work and the dipole are unchecked. About a fifth of the library was added after this comparison: most of its magnets, ordered alloys and semimetals, every crystal of over 24 atoms, and those with Pr, Nd or a noble gas.", "properties": {"valence offset": {"bar": "missed, with a mean error in a change of 0.92 eV, against a bar of 0.35 and 1.76 for predicting no change", "least_change_taken_as_resolved": "0.95 eV"}, "conduction offset": {"bar": "missed, with a mean error in a change of 0.70 eV, against a bar of 0.35 and 1.42 for predicting no change", "least_change_taken_as_resolved": "0.95 eV"}}}, "known_limit": "Our DFT code often warns that a k-mesh, which is shifted off Γ, lacks the crystal's symmetry. For 107 bulk crystals with that warning, the HSE06 gaps were within 0.1 eV of VASP's. Its effect on the slabs is untested.", "warnings": ["Nothing tests how far the two crystals would react in time, or whether this interface could be grown. Other faces, endings or oxygen contents can give very different values."], "substrate": {"formula": "Ga2O3", "space_group": "R-3c", "lattice_lengths_A": [4.985, 4.985, 13.421], "face": "(0001)", "cells_in_the_ending": 1, "outer_planes_before_relaxing": "Ga, O₃ at 0.8 Å, Ga at 1.6 Å, Ga at 2.2 Å", "on_the_relaxed_bare_face": "each element's outermost atom lies at a depth of 0.0 Å for Ga and 0.1 Å for O", "hse06_gap_eV": 4.63, "r2scan_rvv10_gap_without_spin_orbit_coupling_eV": 3.53, "spin_orbit_coupling_included": true, "bare_ionisation_energy_eV": 7.95, "bare_electron_affinity_eV": 3.31}, "film": {"formula": "MoS2", "space_group": "R3m", "lattice_lengths_A": [3.178, 3.178, 18.608], "face": "(0001)", "cells_in_the_ending": 1, "outer_planes_before_relaxing": "S, Mo at 1.6 Å", "on_the_relaxed_bare_face": "each element's outermost atom lies at a depth of 0.0 Å for S and 1.5 Å for Mo", "note": "The lattice lengths are the unstrained crystal's, and the bare levels the strained film's.", "hse06_gap_eV": 1.41, "r2scan_rvv10_gap_without_spin_orbit_coupling_eV": 1.02, "spin_orbit_coupling_included": true, "bare_ionisation_energy_eV": 5.86, "bare_electron_affinity_eV": 4.45}, "fit": "7 cells of MoS₂(0001) on 3 of Ga₂O₃(0001), with [5-4-10] along [10-10], in 64.6 Å² and 204 atoms; the film is strained by +2.7% and +2.7% in the plane and −1.1% along its normal", "values": {"valence_offset_eV": 1.61, "conduction_offset_eV": -1.62, "work_of_separation_J_per_m2": 0.44, "shortest_distance_across_A": 2.8, "interface_dipole_eV": -0.48, "alignment": "straddling (type I), with the lower conduction edge in MoS₂ and the higher valence edge in MoS₂"}, "standard_errors": {}, "definitions": {"valence_offset_eV": "The film's valence edge less the substrate's.", "conduction_offset_eV": "The film's conduction edge less the substrate's.", "work_of_separation_J_per_m2": "The energy to part the interface into two relaxed slabs, with the film still strained.", "shortest_distance_across_A": "The shortest distance between an atom of the substrate and one of the film.", "interface_dipole_eV": "How far joining raises the film's levels against the substrate's, from where a common vacuum level puts them."}, "search": ["the learned potential PET-MAD, with D3's dispersion, relaxed 32 placings, and has a work of separation of 0.51 J/m² for this one", "Ga₂O₃ ends, before relaxing and in one cell of its face, in Ga, O₃ at 0.8 Å, Ga at 1.6 Å, Ga at 2.2 Å", "MoS₂ ends, before relaxing and in one cell of its face, in S, Mo at 1.6 Å"], "other_endings": [], "bonding": "shortest distance across 2.80 Å (S–Ga, the film's atom first); contacts within 1.17 times their covalent radii and 0.7 Å of both atoms' shortest: none", "structure": {"cell_A": [[0.0, 8.635, 0.0], [-7.478, -4.318, 0.0], [0.0, 0.0, 53.76]], "symbols": "Ga O O O Ga Ga O O O Ga Ga O O O Ga Ga O O O Ga Ga O O O Ga Ga O O O Ga Ga O O O Ga Ga O O O Ga Ga O O O Ga Ga O O O Ga Ga O O O Ga Ga O O O Ga Ga O O O Ga Ga O O O Ga Ga O O O Ga Ga O O O Ga Ga O O O Ga Ga O O O Ga Ga O O O Ga Ga O O O Ga Ga O O O Ga Ga O O O Ga Ga O O O Ga Ga O O O Ga S Mo S S Mo S S Mo S S Mo S S Mo S S Mo S S Mo S S Mo S S Mo S S Mo S S Mo S S Mo S S Mo S S Mo S S Mo S S Mo S S Mo S S Mo S S Mo S S Mo S S Mo S S Mo S S Mo S S Mo S S Mo S S Mo S S Mo S S Mo S", "substrate_atoms": 120, "positions_from_the_learned_potential_A": [[-4.99, 2.88, 6.8], [-3.22, 2.94, 6.93], [-5.92, 4.38, 6.93], [-0.83, 1.32, 6.93], [-2.49, 1.44, 7.82], [-2.49, 4.32, 8.17], [-1.73, 2.78, 9.17], [-4.03, 1.43, 9.17], [-1.72, 0.11, 9.17], [-4.99, 2.88, 10.03], [-2.49, 1.44, 10.59], [-5.74, 1.57, 11.42], [-3.47, 2.88, 11.42], [-5.74, 4.19, 11.42], [-2.49, 4.32, 12.24], [-4.99, 2.88, 12.83], [-4.23, 1.31, 13.66], [-4.01, 4.32, 13.66], [-1.74, 3.01, 13.66], [-2.49, 1.44, 14.48], [-2.49, 4.32, 15.07], [-3.25, 0.13, 15.89], [-0.98, 1.44, 15.89], [-3.25, 2.75, 15.89], [-4.99, 2.88, 16.72], [-2.49, 1.44, 17.31], [-4.23, 4.19, 18.12], [-6.5, 2.89, 18.13], [-4.24, 1.56, 18.12], [-2.5, 4.31, 18.95], [-4.99, 2.88, 19.53], [-3.26, 2.98, 20.36], [-5.94, 4.33, 20.38], [-0.77, 1.33, 20.36], [-2.49, 1.44, 21.34], [-2.5, 4.33, 21.71], [-1.8, 2.82, 22.59], [-4.04, 1.36, 22.59], [-1.65, 0.13, 22.58], [-4.96, 2.86, 22.84], [-0.0, 2.88, 6.8], [-5.71, -1.38, 6.93], [-0.94, 4.38, 6.93], [-3.32, 5.63, 6.93], [-4.99, 5.76, 7.82], [-4.99, 0.0, 8.17], [-4.22, -1.54, 9.17], [-6.53, -2.88, 9.17], [-4.21, 4.42, 9.17], [-0.0, 2.88, 10.03], [-4.99, -2.88, 10.59], [-0.76, 1.57, 11.42], [-5.97, -1.44, 11.42], [-0.76, 4.19, 11.42], [-4.99, -0.0, 12.24], [-0.0, 2.88, 12.83], [-6.72, -3.01, 13.66], [-6.5, -0.0, 13.66], [-4.23, -1.31, 13.66], [-4.99, 5.76, 14.48], [-4.99, -0.0, 15.07], [-5.74, 4.45, 15.89], [-3.47, 5.76, 15.89], [-5.74, -1.57, 15.89], [-0.0, 2.88, 16.72], [-4.99, 5.76, 17.31], [-6.72, -0.13, 18.12], [-1.51, 2.89, 18.12], [-6.72, -2.75, 18.12], [-4.98, -0.0, 18.96], [-7.48, -1.43, 19.53], [-5.75, -1.34, 20.38], [-0.96, 4.33, 20.38], [-3.27, 5.65, 20.38], [-4.99, -2.87, 21.38], [-5.0, -0.01, 21.72], [-4.26, -1.5, 22.62], [-6.56, -2.91, 22.62], [-4.16, 4.44, 22.62], [-0.04, 2.89, 22.87], [-2.49, 7.2, 6.8], [-0.73, 7.26, 6.93], [-3.43, 0.06, 6.93], [-5.82, 1.32, 6.93], [-0.0, 5.76, 7.82], [-0.0, 0.0, 8.17], [-6.71, 2.78, 9.17], [-1.54, 5.75, 9.17], [-6.7, 0.11, 9.17], [-2.49, -1.44, 10.03], [-0.0, 5.76, 10.59], [-3.25, 5.89, 11.42], [-0.98, 7.2, 11.42], [-3.25, -0.13, 11.42], [-0.0, 8.64, 12.24], [-2.49, 7.2, 12.83], [-1.74, 5.63, 13.66], [-1.51, -0.0, 13.66], [-6.72, 3.01, 13.66], [-0.0, 5.76, 14.48], [-0.0, 8.64, 15.07], [-0.76, 4.45, 15.89], [-5.97, 1.44, 15.89], [-0.76, 7.07, 15.89], [-2.49, 7.2, 16.72], [-0.0, 5.76, 17.31], [-1.73, -0.13, 18.12], [-4.0, -1.44, 18.12], [-1.74, 5.88, 18.13], [-0.0, 0.01, 18.96], [-2.49, 7.19, 19.52], [-0.76, 7.29, 20.39], [-3.45, -0.0, 20.37], [-5.76, 1.33, 20.38], [-7.47, 1.44, 21.38], [-7.46, 4.32, 21.72], [-6.73, 2.83, 22.63], [-1.55, 5.7, 22.63], [-6.66, 0.12, 22.63], [-2.49, -1.43, 22.75], [-1.94, -0.06, 46.96], [-3.36, -1.3, 45.43], [-1.94, -0.06, 43.9], [-2.29, 1.78, 40.88], [-3.72, 0.55, 39.35], [-2.3, 1.78, 37.81], [-3.72, 0.55, 34.74], [-1.94, -0.07, 33.21], [-3.72, 0.55, 31.68], [-1.93, -0.07, 28.67], [-3.36, -1.31, 27.16], [-1.93, -0.11, 25.62], [-7.28, 1.79, 46.96], [-1.23, 4.87, 45.43], [-7.28, 1.79, 43.9], [-0.16, 7.95, 40.88], [-1.58, 6.72, 39.35], [-0.16, 7.95, 37.81], [-1.58, 6.72, 34.74], [-7.28, 1.78, 33.21], [-1.58, 6.72, 31.68], [-7.27, 1.76, 28.68], [-1.21, 4.86, 27.13], [-7.27, 1.77, 25.6], [-3.01, 5.49, 46.96], [-4.43, 4.25, 45.43], [-3.01, 5.49, 43.9], [-3.36, -1.3, 40.88], [-4.79, -2.53, 39.35], [-3.36, -1.3, 37.81], [-4.79, -2.53, 34.74], [-3.01, 5.48, 33.21], [-4.79, -2.53, 31.68], [-2.99, 5.47, 28.68], [-4.43, 4.24, 27.15], [-3.0, 5.47, 25.62], [-5.14, -0.68, 46.96], [-6.57, -1.91, 45.43], [-5.15, -0.68, 43.9], [-5.5, 1.17, 40.88], [-6.92, -0.07, 39.35], [-5.5, 1.17, 37.81], [-6.92, -0.07, 34.74], [-5.14, -0.68, 33.21], [-6.92, -0.07, 31.68], [-5.14, -0.69, 28.69], [-6.54, -1.94, 27.15], [-5.13, -0.69, 25.62], [-0.87, 3.02, 46.96], [-2.29, 1.79, 45.43], [-0.87, 3.02, 43.9], [-1.23, 4.87, 40.88], [-2.65, 3.63, 39.35], [-1.23, 4.87, 37.81], [-2.65, 3.63, 34.74], [-0.87, 3.02, 33.21], [-2.65, 3.63, 31.68], [-0.87, 3.0, 28.65], [-2.29, 1.76, 27.11], [-0.82, 3.0, 25.61], [-4.08, 2.41, 46.96], [-5.5, 1.17, 45.43], [-4.08, 2.41, 43.9], [-4.43, 4.25, 40.88], [-5.86, 3.02, 39.35], [-4.43, 4.25, 37.81], [-5.86, 3.02, 34.74], [-4.08, 2.4, 33.21], [-5.86, 3.02, 31.68], [-4.06, 2.38, 28.66], [-5.5, 1.15, 27.14], [-4.1, 2.41, 25.61], [-6.21, 4.87, 46.96], [-0.16, 7.96, 45.43], [-6.21, 4.87, 43.9], [-6.57, -1.92, 40.88], [-0.51, 1.17, 39.35], [-6.57, -1.92, 37.81], [-0.51, 1.17, 34.74], [-6.21, 4.87, 33.21], [-0.52, 1.17, 31.68], [-6.2, 4.85, 28.69], [-0.14, 7.93, 27.14], [-6.2, 4.85, 25.62]], "relaxed_positions_A": [[-4.99, 2.88, 6.8], [-3.22, 2.94, 6.93], [-5.92, 4.38, 6.93], [-0.83, 1.32, 6.93], [-2.49, 1.44, 7.82], [-2.49, 4.32, 8.17], [-1.73, 2.78, 9.17], [-4.03, 1.43, 9.17], [-1.72, 0.11, 9.17], [-4.99, 2.88, 10.03], [-2.49, 1.44, 10.59], [-5.74, 1.57, 11.42], [-3.47, 2.88, 11.42], [-5.74, 4.19, 11.42], [-2.49, 4.32, 12.24], [-4.99, 2.88, 12.83], [-4.23, 1.31, 13.66], [-4.01, 4.32, 13.66], [-1.74, 3.01, 13.66], [-2.49, 1.44, 14.48], [-2.49, 4.32, 15.07], [-3.25, 0.13, 15.89], [-0.98, 1.44, 15.89], [-3.25, 2.75, 15.89], [-4.99, 2.88, 16.72], [-2.49, 1.44, 17.31], [-4.23, 4.19, 18.13], [-6.5, 2.89, 18.13], [-4.24, 1.56, 18.13], [-2.5, 4.31, 18.95], [-5.0, 2.88, 19.52], [-3.27, 2.98, 20.37], [-5.94, 4.33, 20.38], [-0.78, 1.33, 20.36], [-2.5, 1.44, 21.34], [-2.5, 4.32, 21.71], [-1.8, 2.81, 22.59], [-4.05, 1.35, 22.59], [-1.65, 0.13, 22.57], [-4.96, 2.86, 22.82], [-0.0, 2.88, 6.8], [-5.71, -1.38, 6.93], [-0.94, 4.38, 6.93], [-3.32, 5.63, 6.93], [-4.99, 5.76, 7.82], [-4.99, 0.0, 8.17], [-4.22, -1.54, 9.17], [-6.53, -2.88, 9.17], [-4.21, 4.42, 9.17], [-0.0, 2.88, 10.03], [-4.99, -2.88, 10.59], [-0.76, 1.57, 11.42], [-5.97, -1.44, 11.42], [-0.76, 4.19, 11.42], [-4.99, 0.0, 12.24], [0.0, 2.88, 12.83], [-6.72, -3.01, 13.66], [-6.5, 0.0, 13.66], [-4.23, -1.31, 13.66], [-4.99, 5.76, 14.48], [-4.99, 0.0, 15.07], [-5.74, 4.45, 15.89], [-3.47, 5.76, 15.89], [-5.74, -1.57, 15.89], [0.0, 2.88, 16.72], [-4.99, 5.76, 17.31], [-6.72, -0.13, 18.13], [-1.52, 2.88, 18.12], [-6.72, -2.75, 18.12], [-4.98, -0.0, 18.95], [-7.48, -1.43, 19.53], [-5.75, -1.34, 20.38], [-0.95, 4.33, 20.38], [-3.27, 5.66, 20.39], [-4.99, -2.87, 21.38], [-5.0, -0.01, 21.72], [-4.25, -1.5, 22.62], [-6.56, -2.91, 22.61], [-4.16, 4.44, 22.62], [-0.04, 2.89, 22.86], [-2.49, 7.2, 6.8], [-0.73, 7.26, 6.93], [-3.43, 0.06, 6.93], [-5.82, 1.32, 6.93], [-0.0, 5.76, 7.82], [-0.0, 0.0, 8.17], [-6.71, 2.78, 9.17], [-1.54, 5.75, 9.17], [-6.7, 0.11, 9.17], [-2.49, -1.44, 10.03], [-0.0, 5.76, 10.59], [-3.25, 5.89, 11.42], [-0.98, 7.2, 11.42], [-3.25, -0.13, 11.42], [0.0, 8.64, 12.24], [-2.49, 7.2, 12.83], [-1.74, 5.63, 13.66], [-1.51, 0.0, 13.66], [-6.72, 3.01, 13.66], [0.0, 5.76, 14.48], [0.0, 8.64, 15.07], [-0.76, 4.45, 15.89], [-5.97, 1.44, 15.89], [-0.76, 7.07, 15.89], [-2.49, 7.2, 16.72], [0.0, 5.76, 17.31], [-1.73, -0.13, 18.12], [-4.01, -1.44, 18.12], [-1.74, 5.88, 18.13], [-0.0, 0.01, 18.95], [-2.49, 7.19, 19.51], [-0.76, 7.29, 20.39], [-3.44, -0.0, 20.37], [-5.77, 1.33, 20.38], [-7.47, 1.44, 21.38], [-7.46, 4.33, 21.71], [-6.73, 2.83, 22.62], [-1.55, 5.69, 22.62], [-6.66, 0.12, 22.64], [-2.48, -1.43, 22.71], [-1.92, -0.08, 46.94], [-3.35, -1.31, 45.41], [-1.92, -0.08, 43.88], [-2.28, 1.76, 40.86], [-3.7, 0.53, 39.32], [-2.28, 1.76, 37.79], [-3.7, 0.53, 34.72], [-1.92, -0.09, 33.19], [-3.7, 0.53, 31.66], [-1.93, -0.07, 28.61], [-3.35, -1.32, 27.1], [-1.93, -0.11, 25.56], [-7.26, 1.77, 46.94], [-1.21, 4.85, 45.41], [-7.26, 1.77, 43.88], [-0.14, 7.93, 40.86], [-1.57, 6.7, 39.32], [-0.14, 7.93, 37.79], [-1.56, 6.7, 34.72], [-7.26, 1.76, 33.19], [-1.57, 6.7, 31.66], [-7.27, 1.76, 28.62], [-1.21, 4.86, 27.08], [-7.27, 1.77, 25.56], [-2.99, 5.47, 46.94], [-4.41, 4.24, 45.41], [-2.99, 5.47, 43.88], [-3.35, -1.32, 40.86], [-4.77, -2.55, 39.32], [-3.35, -1.32, 37.79], [-4.77, -2.55, 34.72], [-2.99, 5.47, 33.19], [-4.77, -2.55, 31.66], [-2.98, 5.47, 28.62], [-4.42, 4.24, 27.1], [-3.0, 5.48, 25.56], [-5.13, -0.7, 46.94], [-6.55, -1.93, 45.41], [-5.13, -0.7, 43.88], [-5.48, 1.15, 40.86], [-6.91, -0.09, 39.32], [-5.48, 1.15, 37.79], [-6.91, -0.09, 34.72], [-5.13, -0.7, 33.19], [-6.91, -0.09, 31.66], [-5.13, -0.7, 28.63], [-6.54, -1.94, 27.09], [-5.12, -0.7, 25.56], [-0.85, 3.0, 46.94], [-2.28, 1.77, 45.41], [-0.85, 3.0, 43.88], [-1.21, 4.85, 40.86], [-2.63, 3.61, 39.32], [-1.21, 4.85, 37.79], [-2.63, 3.61, 34.72], [-0.85, 3.0, 33.19], [-2.63, 3.61, 31.66], [-0.86, 2.99, 28.59], [-2.28, 1.76, 27.05], [-0.81, 3.0, 25.55], [-4.06, 2.39, 46.94], [-5.48, 1.15, 45.41], [-4.06, 2.39, 43.88], [-4.41, 4.23, 40.86], [-5.84, 3.0, 39.32], [-4.42, 4.23, 37.79], [-5.84, 3.0, 34.72], [-4.06, 2.38, 33.19], [-5.84, 3.0, 31.66], [-4.05, 2.38, 28.6], [-5.5, 1.15, 27.09], [-4.09, 2.41, 25.55], [-6.19, 4.85, 46.94], [-0.14, 7.94, 45.41], [-6.2, 4.86, 43.88], [-6.55, -1.94, 40.86], [-0.5, 1.15, 39.32], [-6.55, -1.94, 37.79], [-0.5, 1.15, 34.72], [-6.19, 4.85, 33.19], [-0.5, 1.15, 31.66], [-6.2, 4.85, 28.63], [-0.14, 7.93, 27.1], [-6.19, 4.84, 25.57]], "largest_force_eV_per_A": 0.069}, "run_times": ["structure search with the learned potential PET-MAD and D3 (204 atoms): 579 s on 16 vCPUs (AMD EPYC).", "r²SCAN+rVV10 potentials and edges of a bulk crystal in our DFT code, 2 runs (3 to 10 atoms): 5 to 9 s each on 16 vCPUs (AMD EPYC).", "HSE06 band edges of a bulk crystal in our DFT code, 2 runs (3 to 10 atoms): 7 to 17 s each on 16 vCPUs (AMD EPYC).", "r²SCAN+rVV10 relaxation of a slab in our DFT code, 3 runs (84 to 204 atoms): 44 to 605 s each on 16 vCPUs (AMD EPYC).", "r²SCAN+rVV10 single point of a slab in our DFT code (204 atoms): 245 s on 60 vCPUs (AMD EPYC).", "r²SCAN+rVV10 single point of a slab in our DFT code, 2 runs (84 to 120 atoms): 74 to 114 s each on 16 vCPUs (AMD EPYC)."]}